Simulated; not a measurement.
{"series": "Mn clusters on Pt(111)", "what_changes": "the number of atoms", "about": "These values are gathered from the members' own records, and the series may have further members that aren't given here. A pair of members is compared in the methods that have both. The methods disagree on it if two put it in opposite orders, each by more than any stated margin, and it's otherwise too close to tell if one is within that margin. Signs are counted likewise. A percentage is null where the mean size is within the margin. Agreement between methods doesn't show that they're right.", "quantities": [{"quantity": "binding of the last atom, against a lone adatom, in eV", "methods_and_checks": ["Slab DFT in our DFT code, on the lowest flat and heaped clusters that a search with learned potentials and DFT found. Each semilocal method relaxed those, and any hybrid's or VASP's values are single points. A positive binding is a gain. One that breaks or much stretches a bond of the slab counts as reacted, and is used only where no other was found, or where most clusters react. A cluster is heaped if an atom sits on top of others, or stands over 1.2 Å above one and clearly further from the slab, so an upright one counts. Any other is called flat, and can be tilted, puckered or even three-dimensional. Either may be a saddle. This method missed our own marks against measurements. In r²SCAN+rVV10, dimers' binding on metals had a median error of 47% (0.09 eV; always guessing the measured median gives 34%), too strong in 6 of 14, with the right sign in 10 of 11 changes over 0.1 eV. Lone atoms' binding, nearly all on metals, had a median error of 26% (0.53 eV; always guessing the measured median gives 15%), too strong in 21 of 26, with the right sign in 48 of 62 changes over 0.1 eV. Whether the flat cluster of six is the lower gave the observed wetting in 50 of 59 pairs, and wrongly said 'wets' in 9 and 'does not wet' in 0, while guessing that metals alone are wetted gets 50. No nitride, silica or passivated face was among these. The search can miss a form's lowest cluster, and the slab, its mesh or a sheet's cell can be too small. A search of twice the effort from another seed, on 25 random pairs whose surface mostly stays intact, ended over 0.1 eV lower for 8 of 129 structures and as much higher for 1 (by at most 1.2 eV, or 11% of that one's binding against free atoms). It found 6 forms that the first hadn't, and missed 3. With a denser mesh (and a metal one layer thicker) or a wider sheet, the binding per atom of 12 clusters of four against free atoms moved by at most 0.09 eV (2%). Heaped less flat moved by at most 0.11 eV (10% of its mean size), but for one case whose new search missed the lowest heap, by 2.0 eV."], "members": [{"member": "2 atoms", "note": "Its own record lists doubts.", "r²SCAN+rVV10": -0.18, "RPBE": -0.14, "PBEsol": -0.09}, {"member": "3 atoms", "note": "Its own record lists doubts.", "r²SCAN+rVV10": -0.02, "RPBE": -0.03, "PBEsol": 0.08}, {"member": "4 atoms", "note": "Its own record lists doubts.", "r²SCAN+rVV10": -0.21, "RPBE": -0.14, "PBEsol": -0.01}, {"member": "5 atoms", "note": "Its own record lists doubts.", "r²SCAN+rVV10": -0.1, "RPBE": -0.08, "PBEsol": 0.04}, {"member": "6 atoms", "note": "Its own record lists doubts.", "r²SCAN+rVV10": -0.15, "RPBE": -0.13, "PBEsol": 0.0}], "agreement": {"margin": 0.05, "all methods": {"on_each_member's_sign": {"agree": 1, "disagree": 0, "too_close_to_tell": 4}, "on_each_pair's_order": {"agree": 4, "disagree": 0, "too_close_to_tell": 6}}, "RPBE against r²SCAN+rVV10": {"on_each_member's_sign": {"agree": 4, "disagree": 0, "too_close_to_tell": 1}, "on_each_pair's_order": {"agree": 5, "disagree": 0, "too_close_to_tell": 5}, "mean_difference": 0.028, "mean_absolute_difference_as_percent_of_the_mean_size": 24.2, "mean_absolute_difference_in_changes_between_members_as_percent_of_their_mean_size": 39.1}, "PBEsol against r²SCAN+rVV10": {"on_each_member's_sign": {"agree": 1, "disagree": 0, "too_close_to_tell": 4}, "on_each_pair's_order": {"agree": 4, "disagree": 0, "too_close_to_tell": 6}, "mean_difference": 0.136, "mean_absolute_difference_as_percent_of_the_mean_size": 103.0, "mean_absolute_difference_in_changes_between_members_as_percent_of_their_mean_size": 58.7}}}, {"quantity": "heaped less flat, for the whole cluster (positive if flat is lower), in eV", "methods_and_checks": ["Slab DFT in our DFT code, on the lowest flat and heaped clusters that a search with learned potentials and DFT found. Each semilocal method relaxed those, and any hybrid's or VASP's values are single points. A positive binding is a gain. One that breaks or much stretches a bond of the slab counts as reacted, and is used only where no other was found, or where most clusters react. A cluster is heaped if an atom sits on top of others, or stands over 1.2 Å above one and clearly further from the slab, so an upright one counts. Any other is called flat, and can be tilted, puckered or even three-dimensional. Either may be a saddle. This method missed our own marks against measurements. In r²SCAN+rVV10, dimers' binding on metals had a median error of 47% (0.09 eV; always guessing the measured median gives 34%), too strong in 6 of 14, with the right sign in 10 of 11 changes over 0.1 eV. Lone atoms' binding, nearly all on metals, had a median error of 26% (0.53 eV; always guessing the measured median gives 15%), too strong in 21 of 26, with the right sign in 48 of 62 changes over 0.1 eV. Whether the flat cluster of six is the lower gave the observed wetting in 50 of 59 pairs, and wrongly said 'wets' in 9 and 'does not wet' in 0, while guessing that metals alone are wetted gets 50. No nitride, silica or passivated face was among these. The search can miss a form's lowest cluster, and the slab, its mesh or a sheet's cell can be too small. A search of twice the effort from another seed, on 25 random pairs whose surface mostly stays intact, ended over 0.1 eV lower for 8 of 129 structures and as much higher for 1 (by at most 1.2 eV, or 11% of that one's binding against free atoms). It found 6 forms that the first hadn't, and missed 3. With a denser mesh (and a metal one layer thicker) or a wider sheet, the binding per atom of 12 clusters of four against free atoms moved by at most 0.09 eV (2%). Heaped less flat moved by at most 0.11 eV (10% of its mean size), but for one case whose new search missed the lowest heap, by 2.0 eV."], "members": [{"member": "4 atoms", "note": "Its own record lists doubts.", "r²SCAN+rVV10": 2.22, "RPBE": 1.75, "PBEsol": 2.05}, {"member": "5 atoms", "note": "Its own record lists doubts.", "r²SCAN+rVV10": 1.79, "RPBE": 1.32, "PBEsol": 1.46}, {"member": "6 atoms", "note": "Its own record lists doubts.", "r²SCAN+rVV10": 1.8, "RPBE": 1.49, "PBEsol": 1.7}], "agreement": {"margin": 0.05, "all methods": {"on_each_member's_sign": {"agree": 3, "disagree": 0}, "on_each_pair's_order": {"agree": 2, "disagree": 0, "too_close_to_tell": 1}}, "RPBE against r²SCAN+rVV10": {"on_each_member's_sign": {"agree": 3, "disagree": 0}, "on_each_pair's_order": {"agree": 2, "disagree": 0, "too_close_to_tell": 1}, "mean_difference": -0.417, "mean_absolute_difference_as_percent_of_the_mean_size": 21.5, "mean_absolute_difference_in_changes_between_members_as_percent_of_their_mean_size": 37.2}, "PBEsol against r²SCAN+rVV10": {"on_each_member's_sign": {"agree": 3, "disagree": 0}, "on_each_pair's_order": {"agree": 2, "disagree": 0, "too_close_to_tell": 1}, "mean_difference": -0.2, "mean_absolute_difference_as_percent_of_the_mean_size": 10.3, "mean_absolute_difference_in_changes_between_members_as_percent_of_their_mean_size": 53.5}}}]}